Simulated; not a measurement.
{"series": "Adsorption of the compounds MF6 on hydroxylated wurtzite ZnO(10-10), with 3.0 terminal OH, 3.0 bridging OH and 3.0 H₂O per nm²", "what_changes": "the central atom M", "about": "These values are gathered from the members' own records, and the series may have further members that aren't given here. A pair of members is compared in the methods that have both. The methods disagree on it if two put it in opposite orders, each by more than any stated margin, and it's otherwise too close to tell if one is within that margin. Signs are counted likewise. A percentage is null where the mean size is within the margin. Agreement between methods doesn't show that they're right.", "quantities": [{"quantity": "adsorption energy, in eV", "methods_and_checks": ["Plane-wave PAW DFT, with one adsorbate in a periodic slab's cell. A learned potential proposed the poses, r²SCAN+rVV10 relaxed the best, and the other functionals took its lowest structure, which they relaxed again on metals and left as it was elsewhere, so another form may be lower in them. Each value is for the lowest structure found in which the adsorbate stays whole, counted from the clean slab and the free adsorbate, and is negative for binding. A member that reacted in every start, or in effect in its lowest structure, is missing. Reactions weren't searched for and no barrier was calculated, so a member with no remark on a lower product may be only metastable too. Members can also differ in their cell, as each one's coverage shows, and unlike surfaces in their slab's thickness and in how fully they're ended."], "members": [{"member": "SF6", "note": "0.7 per nm²; no bond to the surface; its class is unchecked against measurements", "r²SCAN+rVV10": -0.34, "rev-vdW-DF2": -0.22, "RPBE-D3": -0.25, "HSE06-D3": -0.27, "ωB97M-V": -0.31}, {"member": "MoF6", "note": "0.7 per nm²; Mo bonded to the surface's O at 1.75 Å, hydrogen-bonded, with 2 O–H bonds of the slab opened; the search also met a lower product of a reaction, at -2.39 eV in r²SCAN+rVV10; its class is unchecked against measurements", "r²SCAN+rVV10": -1.83, "rev-vdW-DF2": -1.31, "RPBE-D3": -1.16, "HSE06-D3": -1.71, "ωB97M-V": -1.88}, {"member": "WF6", "note": "0.7 per nm²; W bonded to the surface's O at 1.77 Å, hydrogen-bonded, with 2 O–H bonds of the slab opened; its class is unchecked against measurements", "r²SCAN+rVV10": -1.82, "rev-vdW-DF2": -1.26, "RPBE-D3": -1.05, "HSE06-D3": -1.69, "ωB97M-V": -1.89}], "agreement": {"margin": 0.05, "all methods": {"on_each_member's_sign": {"agree": 3, "disagree": 0}, "on_each_pair's_order": {"agree": 2, "disagree": 0, "too_close_to_tell": 1}}, "rev-vdW-DF2 against r²SCAN+rVV10": {"on_each_member's_sign": {"agree": 3, "disagree": 0}, "on_each_pair's_order": {"agree": 2, "disagree": 0, "too_close_to_tell": 1}, "mean_difference": 0.4, "mean_absolute_difference_as_percent_of_the_mean_size": 30.1, "mean_absolute_difference_in_changes_between_members_as_percent_of_their_mean_size": 29.5}, "RPBE-D3 against r²SCAN+rVV10": {"on_each_member's_sign": {"agree": 3, "disagree": 0}, "on_each_pair's_order": {"agree": 2, "disagree": 0, "too_close_to_tell": 1}, "mean_difference": 0.51, "mean_absolute_difference_as_percent_of_the_mean_size": 38.3, "mean_absolute_difference_in_changes_between_members_as_percent_of_their_mean_size": 45.6}, "HSE06-D3 against r²SCAN+rVV10": {"on_each_member's_sign": {"agree": 3, "disagree": 0}, "on_each_pair's_order": {"agree": 2, "disagree": 0, "too_close_to_tell": 1}, "mean_difference": 0.107, "mean_absolute_difference_as_percent_of_the_mean_size": 8.0, "mean_absolute_difference_in_changes_between_members_as_percent_of_their_mean_size": 4.0}, "ωB97M-V against r²SCAN+rVV10": {"on_each_member's_sign": {"agree": 3, "disagree": 0}, "on_each_pair's_order": {"agree": 2, "disagree": 0, "too_close_to_tell": 1}, "mean_difference": -0.03, "mean_absolute_difference_as_percent_of_the_mean_size": 3.8, "mean_absolute_difference_in_changes_between_members_as_percent_of_their_mean_size": 6.7}}}]}